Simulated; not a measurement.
{"series": "Adsorption of CF2 on hydroxylated (0001) faces of semiconductors", "what_changes": "the compound", "about": "These values are gathered from the members' own records, and the series may have further members that aren't given here. A pair of members is compared in the methods that have both. The methods disagree on it if two put it in opposite orders, each by more than any stated margin, and it's otherwise too close to tell if one is within that margin. Signs are counted likewise. A percentage is null where the mean size is within the margin. Agreement between methods doesn't show that they're right.", "quantities": [{"quantity": "adsorption energy, in eV", "methods_and_checks": ["Plane-wave PAW DFT, with one adsorbate in a periodic slab's cell. A learned potential proposed the poses, r²SCAN+rVV10 relaxed the best, and the other functionals took its lowest structure, which they relaxed again on metals and left as it was elsewhere, so another form may be lower in them. Each value is for the lowest structure found in which the adsorbate stays whole, counted from the clean slab and the free adsorbate, and is negative for binding. A member that reacted in every start, or in effect in its lowest structure, is missing. Reactions weren't searched for and no barrier was calculated, so a member with no remark on a lower product may be only metastable too. Members can also differ in their cell, as each one's coverage shows, and unlike surfaces in their slab's thickness and in how fully they're ended."], "members": [{"member": "4H-SiC(0001), with one OH on each top Si atom", "note": "1.0 per nm²; no bond to the surface; the search also met a lower product of a reaction, at -2.62 eV in r²SCAN+rVV10; its class is unchecked against measurements", "r²SCAN+rVV10": -0.36, "rev-vdW-DF2": -0.29, "RPBE-D3": -0.17, "HSE06-D3": -0.27, "ωB97M-V": -0.24}, {"member": "AlN(0001), with OH on three in four of the top Al atoms and H₂O on the rest", "note": "1.0 per nm²; no bond to the surface; counted from a metastable form of the clean slab; the search also met a lower product of a reaction, at -3.16 eV in r²SCAN+rVV10; its class is unchecked against measurements", "r²SCAN+rVV10": -0.43, "rev-vdW-DF2": -0.37, "RPBE-D3": -0.25, "HSE06-D3": -0.33, "ωB97M-V": -0.26}, {"member": "GaN(0001), with OH on three in four of the top Ga atoms and H₂O on the rest", "note": "1.0 per nm²; C bonded to the surface's O at 1.47 Å, hydrogen-bonded; counted from a metastable form of the clean slab; the search also met a lower product of a reaction, at -3.05 eV in r²SCAN+rVV10; its class is unchecked against measurements", "r²SCAN+rVV10": -0.72, "rev-vdW-DF2": -0.6, "RPBE-D3": -0.26, "HSE06-D3": -0.65, "ωB97M-V": -0.47}, {"member": "hydroxylated wurtzite ZnO(0001), with 5.6 bridging OH per nm²", "note": "0.9 per nm²; C bonded to the surface's O at 1.33 Å, with 4 Zn–O bonds of the slab opened, reaching below the outermost atoms; the search also met a lower product of a reaction, at -3.87 eV in r²SCAN+rVV10; its class is unchecked against measurements", "r²SCAN+rVV10": -2.55, "rev-vdW-DF2": -2.1, "RPBE-D3": -1.64, "HSE06-D3": -2.39, "ωB97M-V": -2.25}], "agreement": {"margin": 0.05, "all methods": {"on_each_member's_sign": {"agree": 4, "disagree": 0}, "on_each_pair's_order": {"agree": 4, "disagree": 0, "too_close_to_tell": 2}}, "rev-vdW-DF2 against r²SCAN+rVV10": {"on_each_member's_sign": {"agree": 4, "disagree": 0}, "on_each_pair's_order": {"agree": 6, "disagree": 0}, "mean_difference": 0.175, "mean_absolute_difference_as_percent_of_the_mean_size": 17.2, "mean_absolute_difference_in_changes_between_members_as_percent_of_their_mean_size": 17.8}, "RPBE-D3 against r²SCAN+rVV10": {"on_each_member's_sign": {"agree": 4, "disagree": 0}, "on_each_pair's_order": {"agree": 5, "disagree": 0, "too_close_to_tell": 1}, "mean_difference": 0.435, "mean_absolute_difference_as_percent_of_the_mean_size": 42.9, "mean_absolute_difference_in_changes_between_members_as_percent_of_their_mean_size": 35.9}, "HSE06-D3 against r²SCAN+rVV10": {"on_each_member's_sign": {"agree": 4, "disagree": 0}, "on_each_pair's_order": {"agree": 6, "disagree": 0}, "mean_difference": 0.105, "mean_absolute_difference_as_percent_of_the_mean_size": 10.3, "mean_absolute_difference_in_changes_between_members_as_percent_of_their_mean_size": 4.1}, "ωB97M-V against r²SCAN+rVV10": {"on_each_member's_sign": {"agree": 4, "disagree": 0}, "on_each_pair's_order": {"agree": 5, "disagree": 0, "too_close_to_tell": 1}, "mean_difference": 0.21, "mean_absolute_difference_as_percent_of_the_mean_size": 20.7, "mean_absolute_difference_in_changes_between_members_as_percent_of_their_mean_size": 9.0}}}]}